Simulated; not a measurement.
{"series": "Adsorption of RuCp2 on bare oxides", "what_changes": "the oxide", "about": "These values are gathered from the members' own records, and the series may have further members that aren't given here. A pair of members is compared in the methods that have both. The methods disagree on it if two put it in opposite orders, each by more than any stated margin, and it's otherwise too close to tell if one is within that margin. Signs are counted likewise. A percentage is null where the mean size is within the margin. Agreement between methods doesn't show that they're right.", "quantities": [{"quantity": "adsorption energy, in eV", "methods_and_checks": ["Plane-wave PAW DFT, with one adsorbate in a periodic slab's cell. A learned potential proposed the poses, r²SCAN+rVV10 relaxed the best, and the other functionals took its lowest structure, which they relaxed again on metals and left as it was elsewhere, so another form may be lower in them. Each value is for the lowest structure found in which the adsorbate stays whole, counted from the clean slab and the free adsorbate, and is negative for binding. A member that reacted in every start, or in effect in its lowest structure, is missing. Reactions weren't searched for and no barrier was calculated, so a member with no remark on a lower product may be only metastable too. Members can also differ in their cell, as each one's coverage shows, and unlike surfaces in their slab's thickness and in how fully they're ended."], "members": [{"member": "bare MgO(100)", "note": "0.7 per nm²; no bond to the surface; its class is unchecked against measurements", "r²SCAN+rVV10": -0.58, "rev-vdW-DF2": -0.47, "RPBE-D3": -0.83, "HSE06-D3": -0.88, "ωB97M-V": -0.62}, {"member": "bare α-Al₂O₃(0001)", "note": "0.7 per nm²; Ru bonded to the surface's Al at 2.88 Å; its class is unchecked against measurements", "r²SCAN+rVV10": -1.36, "rev-vdW-DF2": -1.19, "RPBE-D3": -1.41, "HSE06-D3": -1.55, "ωB97M-V": -1.44}, {"member": "bare α-quartz SiO₂(0001), closed by siloxane bridges", "note": "0.7 per nm²; no bond to the surface; its class is unchecked against measurements", "r²SCAN+rVV10": -0.45, "rev-vdW-DF2": -0.4, "RPBE-D3": -0.49, "HSE06-D3": -0.57, "ωB97M-V": -0.52}, {"member": "bare anatase TiO₂(101)", "note": "0.9 per nm²; C partly bonded to the surface's Ti at 2.86 Å; its class is unchecked against measurements", "r²SCAN+rVV10": -0.67, "rev-vdW-DF2": -0.53, "RPBE-D3": -0.63, "HSE06-D3": -0.79, "ωB97M-V": -0.7}, {"member": "bare NiO(100)", "note": "0.7 per nm²; C partly bonded to the surface's Ni at 2.66 Å; its class is unchecked against measurements", "r²SCAN+rVV10": -0.82, "rev-vdW-DF2": -0.66, "RPBE-D3": -0.7, "HSE06-D3": -0.76}, {"member": "bare Cu₂O(111)", "note": "0.8 per nm²; C bonded to the surface's Cu at 2.12 Å; counted from another form of the clean slab, 0.11 eV below its first in r²SCAN+rVV10; its class is unchecked against measurements", "r²SCAN+rVV10": -1.19, "rev-vdW-DF2": -0.92, "RPBE-D3": -1.17, "HSE06-D3": -1.29, "ωB97M-V": -1.19}, {"member": "bare wurtzite ZnO(10-10)", "note": "0.7 per nm²; Ru bonded to the surface's Zn at 2.92 Å; its class is unchecked against measurements", "r²SCAN+rVV10": -1.1, "rev-vdW-DF2": -0.83, "RPBE-D3": -1.26, "HSE06-D3": -1.07, "ωB97M-V": -1.09}, {"member": "bare β-Ga₂O₃(010)", "note": "0.7 per nm²; Ru bonded to the surface's Ga at 2.91 Å; counted from a metastable form of the clean slab; its class is unchecked against measurements", "r²SCAN+rVV10": -1.26, "rev-vdW-DF2": -0.98, "RPBE-D3": -0.95, "HSE06-D3": -1.23, "ωB97M-V": -1.22}, {"member": "bare bixbyite Y₂O₃(111)", "note": "0.5 per nm²; C bonded to the surface's Y at 2.95 Å; its class is unchecked against measurements", "r²SCAN+rVV10": -1.19, "rev-vdW-DF2": -0.99, "RPBE-D3": -1.0, "HSE06-D3": -1.32, "ωB97M-V": -1.24}, {"member": "bare monoclinic ZrO₂(-111)", "note": "0.8 per nm²; C partly bonded to the surface's Zr at 3.06 Å; its class is unchecked against measurements", "r²SCAN+rVV10": -0.92, "rev-vdW-DF2": -0.72, "RPBE-D3": -0.76, "HSE06-D3": -1.04, "ωB97M-V": -1.0}, {"member": "bare α-MoO₃(010)", "note": "0.8 per nm²; no bond to the surface; on a denser k-mesh than usual; this state may have a partly filled band, so its energy may depend more than usual on the coverage; its class is unchecked against measurements; its own record has a doubt", "r²SCAN+rVV10": -0.83, "rev-vdW-DF2": -0.77, "RPBE-D3": -0.77}, {"member": "bare bixbyite In₂O₃(111)", "note": "0.6 per nm²; no bond to the surface; its class is unchecked against measurements", "r²SCAN+rVV10": -1.16, "rev-vdW-DF2": -0.9, "RPBE-D3": -0.87, "HSE06-D3": -1.17, "ωB97M-V": -1.17}, {"member": "bare rutile SnO₂(110)", "note": "0.8 per nm²; C partly bonded to the surface's Sn at 2.61 Å; its class is unchecked against measurements", "r²SCAN+rVV10": -1.3, "rev-vdW-DF2": -1.07, "RPBE-D3": -0.95, "HSE06-D3": -1.29, "ωB97M-V": -1.3}, {"member": "bare monoclinic HfO₂(-111)", "note": "0.8 per nm²; C partly bonded to the surface's Hf at 3.06 Å; its class is unchecked against measurements", "r²SCAN+rVV10": -0.94, "rev-vdW-DF2": -0.72, "RPBE-D3": -0.76, "HSE06-D3": -1.04, "ωB97M-V": -1.02}, {"member": "bare monoclinic WO₃(001)", "note": "0.9 per nm²; no bond to the surface; on a denser k-mesh than usual; this state may have a partly filled band, so its energy may depend more than usual on the coverage; its class is unchecked against measurements; its own record has a doubt", "r²SCAN+rVV10": -1.01, "rev-vdW-DF2": -0.88, "RPBE-D3": -0.98}], "agreement": {"margin": 0.05, "all methods": {"on_each_member's_sign": {"agree": 15, "disagree": 0}, "on_each_pair's_order": {"agree": 72, "disagree": 15, "too_close_to_tell": 18}}, "rev-vdW-DF2 against r²SCAN+rVV10": {"on_each_member's_sign": {"agree": 15, "disagree": 0}, "on_each_pair's_order": {"agree": 93, "disagree": 0, "too_close_to_tell": 12}, "mean_difference": 0.183, "mean_absolute_difference_as_percent_of_the_mean_size": 18.6, "mean_absolute_difference_in_changes_between_members_as_percent_of_their_mean_size": 27.4}, "RPBE-D3 against r²SCAN+rVV10": {"on_each_member's_sign": {"agree": 15, "disagree": 0}, "on_each_pair's_order": {"agree": 78, "disagree": 13, "too_close_to_tell": 14}, "mean_difference": 0.0833, "mean_absolute_difference_as_percent_of_the_mean_size": 15.2, "mean_absolute_difference_in_changes_between_members_as_percent_of_their_mean_size": 62.1}, "HSE06-D3 against r²SCAN+rVV10": {"on_each_member's_sign": {"agree": 13, "disagree": 0}, "on_each_pair's_order": {"agree": 64, "disagree": 4, "too_close_to_tell": 10}, "mean_difference": -0.0815, "mean_absolute_difference_as_percent_of_the_mean_size": 10.2, "mean_absolute_difference_in_changes_between_members_as_percent_of_their_mean_size": 34.1}, "ωB97M-V against r²SCAN+rVV10": {"on_each_member's_sign": {"agree": 12, "disagree": 0}, "on_each_pair's_order": {"agree": 58, "disagree": 0, "too_close_to_tell": 8}, "mean_difference": -0.0325, "mean_absolute_difference_as_percent_of_the_mean_size": 4.0, "mean_absolute_difference_in_changes_between_members_as_percent_of_their_mean_size": 13.9}}}]}